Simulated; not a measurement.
{"formula": "SrCa2Au4", "space_group": "Immm", "property": "plasma frequency and Fermi velocity", "method": {"name": "r²SCAN", "program": "The DFT code and BoltzTraP2 26.3.1", "known_error": "In our tests on 28 metals, its plasma frequencies missed the measured ones by 13% in the median and were mostly too high, most of all in the magnets Fe and FeSn, at 1.7 and 2.6 times the measured."}, "notes": ["BoltzTraP2 interpolated the bands from 1449 irreducible k-points. The sums over the Fermi surface are at 300 K, without spin–orbit coupling. The plasma frequency is Drude's, unscreened. All electrons are taken to have one mean free path λ, which isn't calculated. Correlations that make electrons heavier are left out."], "values": {"plasma_frequency_eV": 4.1, "rms_fermi_velocity_1e5_m_per_s": 6.4, "resistivity_times_mean_free_path_1e-16_ohm_m2": 20.6, "lowest_plasma_frequency_eV": 3.74, "highest_plasma_frequency_eV": 4.62, "resistivity_times_mean_free_path_along_best_axis_1e-16_ohm_m2": 16.6, "resistivity_times_mean_free_path_along_worst_axis_1e-16_ohm_m2": 23.7}, "structure": {"cell": {"a": 4.019, "b": 4.485, "c": 19.822}, "sites": [["Sr", "2a", 0, 0, 0], ["Ca", "4j", 0.5, 0, 0.3123], ["Au", "4i", 0, 0, 0.4301], ["Au", "4j", 0.5, 0, 0.1572]], "relaxed_in": "r²SCAN", "starting_structure": "a guess, made by putting other elements into another crystal's structure, and relaxing or resizing it with learned potentials"}, "ground_state": {"method": "r²SCAN", "program": "dft", "energy_above_hull_meV_per_atom": 0, "magnetic_order": "none"}, "notes_on_the_results": {"notes": ["The plasma frequency is 4.62 eV along b, 3.89 along a and 3.74 along c, with a root mean square of 4.10. On their own k-mesh, these sums have 0.40 states per eV and atom at the Fermi level.", "The resistivity times λ is 16.6 × 10⁻¹⁶ Ω m² along b, 23.1 along a and 23.7 along c, with a harmonic mean of 20.6."]}, "run_times": {"this_property": ["r²SCAN single point with band energies (7 atoms, 240 k-points, bands at 82 k-points): 22 s on 4 vCPUs (AMD EPYC).", "r²SCAN single point with band energies, 7 runs (7 atoms, 240 k-points): from 13 s (bands at 214 k-points) to 29 s (bands at 507 k-points) on 16 vCPUs (AMD EPYC), summing to 2.4 min.", "BoltzTraP2, band interpolation and Boltzmann transport, 4 runs (7 atoms, 5 bands): from 11 s (82 irreducible k-points) to 22 s (214 irreducible k-points) on 4 vCPUs (Intel Xeon), summing to 62 s.", "Together these used 43 vCPU-minutes."]}}